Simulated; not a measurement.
{"series": "Defects on a site of In in bixbyite In2O3, at the charge -1", "what_changes": "the guest", "about": "These values are gathered from the members' own records, and the series may have further members that aren't given here. A pair of members is compared in the methods that have both. The methods disagree on it if two put it in opposite orders, each by more than any stated margin, and it's otherwise too close to tell if one is within that margin. Signs are counted likewise. A percentage is null where the mean size is within the margin. Agreement between methods doesn't show that they're right.", "quantities": [{"quantity": "the relaxation volume with the Fermi level tied to the valence band's edge, in Å³", "methods_and_checks": ["Plane-wave PAW DFT, from supercells' stresses, with each method on its own lattice. Against measurements, and as a share of their mean size, HSE06 missed the volumes of 12 dopants in Si, Ge, GaAs and diamond by 20% on average, the pressure shifts of 16 levels in Si, Ge, GaAs and InP by 19%, and the traceless dipoles of 6 defects in Si and diamond by 26%, with every clear sign right. Most of those levels' shifts are largely the band's own. No other host was checked, and so no oxide or nitride."], "members": [{"member": "Ag on a site of In", "HSE06": 4.1, "DD-r²SCAN": 3.8, "r²SCAN": 3.8}, {"member": "Be on a site of In", "HSE06": -5.7, "DD-r²SCAN": -5.7, "r²SCAN": -6.4}, {"member": "Ca on a site of In", "HSE06": 5.6, "DD-r²SCAN": 5.6, "r²SCAN": 5.2}, {"member": "Cd on a site of In", "HSE06": 4.3, "DD-r²SCAN": 4.1, "r²SCAN": 3.8}, {"member": "Co on a site of In", "HSE06": -3.3, "DD-r²SCAN": -3.2, "r²SCAN": -4.1}, {"member": "Cu on a site of In", "HSE06": -2.8, "DD-r²SCAN": -3.0, "r²SCAN": -3.3, "HSEsol": -3.2}, {"member": "Hg on a site of In", "HSE06": 7.0, "DD-r²SCAN": 6.8, "r²SCAN": 6.8}, {"member": "Mg on a site of In", "HSE06": -3.7, "DD-r²SCAN": -3.7, "r²SCAN": -4.3}, {"member": "Ni on a site of In", "HSE06": -4.7, "DD-r²SCAN": -4.6, "r²SCAN": -5.5}, {"member": "Zn on a site of In", "HSE06": -3.1, "DD-r²SCAN": -3.3, "r²SCAN": -3.8}], "agreement": {"margin": 0.7, "all methods": {"on_each_member's_sign": {"agree": 10, "disagree": 0}, "on_each_pair's_order": {"agree": 38, "disagree": 0, "too_close_to_tell": 7}}, "DD-r²SCAN against HSE06": {"on_each_member's_sign": {"agree": 10, "disagree": 0}, "on_each_pair's_order": {"agree": 38, "disagree": 0, "too_close_to_tell": 7}, "mean_difference": -0.09, "mean_absolute_difference_as_percent_of_the_mean_size": 2.9, "mean_absolute_difference_in_changes_between_members_as_percent_of_their_mean_size": 3.0}, "r²SCAN against HSE06": {"on_each_member's_sign": {"agree": 10, "disagree": 0}, "on_each_pair's_order": {"agree": 39, "disagree": 0, "too_close_to_tell": 6}, "mean_difference": -0.55, "mean_absolute_difference_as_percent_of_the_mean_size": 12.4, "mean_absolute_difference_in_changes_between_members_as_percent_of_their_mean_size": 4.5}}}]}